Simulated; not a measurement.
{"formula": "Rb2NaTaS4", "space_group": "P-1", "property": "orbital make-up of the electronic states", "method": {"name": "r²SCAN+rVV10, with Löwdin's projections of the states", "program": "our DFT code", "known_error": "In our tests on 61 crystals, our DFT code and VASP agreed within 0.05 eV on a centre and 1 point on a share nine times in ten, but another choice of orbitals often changes a share by 10 to 60% of itself, and typically moves a centre by 0.1 eV, or by 0.3 for an early metal's d and 0.7 for a metal's p."}, "notes": ["Our DFT code projects the states on free atoms' orbitals, made orthogonal by Löwdin's method, and our own script averages over energy, so counts and shares are approximate.", "A shell's centre is the mean energy of the middle 80% of its filled states, over all its element's atoms, and its marks are the means around their 10% and 90% points. Its count includes its share of the bonds, so a formally empty shell has one too.", "Energies are from the valence-band top, and states are counted down to −17 eV. A shell may have gaps between its marks, so its centre is a mean and needn't be a level. Weight in a distant band can pull a mark far out, and the centre too.", "The shares of the highest filled and the lowest empty state are means over any states that are degenerate with them. Those within 0.3 eV can differ, since a flatter band nearby can outweigh that state.", "The rest of the states lies in shells that aren't named, such as most elements' outer s, or in no orbital, as between the atoms. Most metals' empty p shells aren't projected on, so their neighbours' counts and shares take in part of that weight.", "These states are calculated without spin–orbit coupling, which would split Rb 4p and Ta 5d.", "The remaining notes are on the crystal's structure and ground state.", "The gap in r²SCAN+rVV10 is typically 20 to 30% too narrow, by our tests."], "values": {"filled_shells": {"Rb 4p": {"electrons_per_atom": 6.0, "centre_eV": -10.05, "lower_mark_eV": -10.3, "upper_mark_eV": -9.8}, "Ta 5d": {"electrons_per_atom": 3.6, "centre_eV": null, "lower_mark_eV": null, "upper_mark_eV": -1.9}, "S 3p": {"electrons_per_atom": 4.9, "centre_eV": -1.63, "lower_mark_eV": -2.9, "upper_mark_eV": -0.4}}, "shares_within_0.3_eV_of_the_valence_band_top_percent": {"S 3p": 97, "Ta 5d": 1, "the rest": 2}, "shares_within_0.3_eV_of_the_conduction_band_bottom_percent": {"Ta 5d": 59, "S 3p": 23, "the rest": 19}, "shares_of_the_highest_filled_state_percent": {"S 3p": 98, "the rest": 1}, "shares_of_the_lowest_empty_state_percent": {"Ta 5d": 61, "S 3p": 16, "the rest": 23}}, "structure": {"cell": {"a": 7.063, "b": 7.082, "c": 9.47, "alpha": 92.19, "beta": 93.71, "gamma": 95.66}, "sites": [["Rb", "2i", 0.2053, 0.1329, 0.1535], ["Rb", "2i", 0.2664, 0.7063, 0.5029], ["Na", "2i", 0.2709, 0.6206, 0.9712], ["Ta", "2i", 0.261, 0.2291, 0.7333], ["S", "2i", 0.0009, 0.3349, 0.8294], ["S", "2i", 0.217, 0.2002, 0.4952], ["S", "2i", 0.3129, 0.946, 0.826], ["S", "2i", 0.4886, 0.5474, 0.2129]], "relaxed_in": "r²SCAN+rVV10", "starting_structure": "a guess, made by putting other elements into another crystal's structure, and relaxing or resizing it with learned potentials"}, "ground_state": {"method": "r²SCAN+rVV10", "program": "our DFT code", "energy_above_hull_meV_per_atom": 0, "magnetic_order": "none"}, "notes_on_the_results": {"notes": ["Part of Ta 5d lies far down, among the s bands, which pull its lower mark down to −8.5 eV, and can pull its centre too, which comes out at −2.65 eV, so neither is given as a value.", "The highest energy at which Rb 4p holds most of the states is −9.74 eV, and the next band begins 6.35 eV above that."]}, "run_times": {"this_property": ["Our DFT code, r²SCAN+rVV10 single point with density of states (16 atoms, 48 k-points, 384-point k-mesh for the density of states): 75 s on 16 vCPUs (Intel Xeon)."]}}